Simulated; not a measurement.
{"title": "A radical breaks one of a surface atom's bonds (the etchant: Cl; the surface: amorphous Si₃N₄ with 4.3 F and 4.3 NH per nm²; the site: 2; the bond: to *NH (a back bond); the atom's end groups: F; the atom's bonds to the solid: 3; the atom that the radical attacks: the reacting one)", "sort": "a radical breaks one of a surface atom's bonds", "series": [{"series": "A radical breaks one of a surface atom's bonds (the surface: amorphous Si₃N₄ with 4.3 F and 4.3 NH per nm²; the site: 2; the bond: to *NH (a back bond); the atom's end groups: F; the atom's bonds to the solid: 3; the atom that the radical attacks: the reacting one)", "what_changes": "the etchant", "here": "Cl"}, {"series": "A radical breaks one of a surface atom's bonds (the etchant: Cl; the atom's end groups: F; the atom's bonds to the solid: 3; the atom that the radical attacks: the reacting one; the kind of bond: one to the solid)", "what_changes": "the surface and its site", "here": "amorphous Si₃N₄ with 4.3 F and 4.3 NH per nm²; site 2; (*N)₂(*NH)SiF; bond to *NH (a back bond)"}, {"series": "A radical breaks one of a surface atom's bonds (the etchant: Cl; the surface: amorphous Si₃N₄ with 4.3 F and 4.3 NH per nm²; the site: 2; the atom's end groups at first: F; the atom that the radical attacks: the reacting one; the kind of bond: one to the solid; the earlier steps' gas: HF)", "what_changes": "the number of earlier steps on that atom", "here": "0, (*N)₂(*NH)SiF, bond to *NH (a back bond)"}], "method": "The structures were to be converged with r²SCAN+rVV10 on a slab, in the DFT code, after any search for them with a learned potential.", "no_result": "The search with the potential found no path. Nor did the potential find a product that holds together.", "run_times": ["search for the step's paths with the learned potential PET-MAD and D3(BJ), 2 runs (96 atoms): 4,649 to 5,262 s each on 16 vCPUs (AMD EPYC, Intel Xeon).", "starts for a second search with the learned potential PET-MAD and D3(BJ), 2 runs (96 atoms): 261 to 440 s each on 8 vCPUs (AMD EPYC, Intel Xeon).", "searches for saddles and their ends with a learned potential, and not DFT, 2 runs (96 atoms): 42 to 69 s each on one shared H100.", "search for the lowest product with the learned potential PET-MAD and D3(BJ), 2 runs (96 atoms): 295 to 306 s each on 16 vCPUs (AMD EPYC, Intel Xeon).", "r²SCAN+rVV10 relaxation, with the learned potential PET-MAD choosing the steps, 2 runs (95 to 96 atoms): 46 to 200 s each on 16 vCPUs (AMD EPYC).", "r²SCAN+rVV10 single point, with a search for lower electronic states, 2 runs (95 to 96 atoms): 29 to 122 s each on 16 vCPUs (AMD EPYC, AMD EPYC 9755).", "r²SCAN+rVV10 relaxation of a molecule in the DFT code, with the learned potential PET-MAD choosing the steps (1 atoms): 77 s on 8 vCPUs (AMD EPYC).", "r²SCAN+rVV10 single point of a molecule in the DFT code, with a search for lower electronic states (1 atoms): 131 s on 8 vCPUs (AMD EPYC).", "rev-vdW-DF2 single point of a molecule in the DFT code, with a search for lower electronic states (1 atoms): 84 s on 8 vCPUs (AMD EPYC).", "RPBE single point of a molecule in the DFT code, with a search for lower electronic states (1 atoms): 26 s on 8 vCPUs (AMD EPYC).", "HSE06-D3(BJ) single point of a molecule in the DFT code, with a search for lower electronic states (1 atoms): 34 s on 8 vCPUs (AMD EPYC).", "rev-vdW-DF2 single point, with a search for lower electronic states, 2 runs (95 to 96 atoms): 44 to 113 s each on 16 vCPUs (AMD EPYC 9755, Intel Xeon Platinum 8488C).", "RPBE single point, with a search for lower electronic states, 2 runs (95 to 96 atoms): 26 to 42 s each on 16 vCPUs (AMD EPYC 9755).", "HSE06-D3(BJ) single point, with a search for lower electronic states, 2 runs (95 to 96 atoms): 12 to 13 s each on one H100.", "r²SCAN+rVV10 force constants by finite differences in the DFT code, 2 runs (95 to 96 atoms): 140 to 535 s each on 16 vCPUs (AMD EPYC, AMD EPYC 9755).", "r²SCAN+rVV10 force constants by finite differences in the DFT code (1 atoms): 99 s on 8 vCPUs (AMD EPYC).", "search for open lines to the bond with the learned potential PET-MAD and D3(BJ) (96 atoms): 804 s on 16 vCPUs (AMD EPYC)."]}